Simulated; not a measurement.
{"formula": "Cs2HgTiS4", "space_group": "Fddd", "property": "orbital make-up of the electronic states", "method": {"name": "r²SCAN+rVV10, with Löwdin's projections of the states", "program": "our DFT code", "known_error": "In our tests on 61 crystals, our DFT code and VASP agreed within 0.05 eV on a centre and 1 point on a share nine times in ten, but another choice of orbitals often changes a share by 10 to 60% of itself, and typically moves a centre by 0.1 eV, or by 0.3 for an early metal's d and 0.7 for a metal's p."}, "notes": ["Our DFT code projects the states on free atoms' orbitals, made orthogonal by Löwdin's method, and our own script averages over energy, so counts and shares are approximate.", "A shell's centre is the mean energy of the middle 80% of its filled states, over all its element's atoms, and its marks are the means around their 10% and 90% points. Its count includes its share of the bonds, so a formally empty shell has one too.", "Energies are from the valence-band top, and states are counted down to −17 eV. A shell may have gaps between its marks, so its centre is a mean and needn't be a level. Weight in a distant band can pull a mark far out, and the centre too.", "The shares of the highest filled and the lowest empty state are means over any states that are degenerate with them. Those within 0.3 eV can differ, since a flatter band nearby can outweigh that state.", "The rest of the states lies in shells that aren't named, such as most elements' outer s, or in no orbital, as between the atoms. At the lowest empty state it is so large that the named shells are a poor description. Most metals' empty p shells aren't projected on, so their neighbours' counts and shares take in part of that weight.", "The empty d shell of Cs isn't projected on, so the other atoms' shares take in part of that weight.", "These states are calculated without spin–orbit coupling, which would split Cs 5p and Hg 5d.", "The remaining notes are on the crystal's structure and ground state.", "The gap in r²SCAN+rVV10 is typically 20 to 30% too narrow, by our tests."], "structure": {"origin_choice": 2, "cell": {"a": 5.983, "b": 13.969, "c": 24.365}, "sites": [["Cs", "16g", 0.125, 0.125, 0.4455], ["Hg", "8a", 0.125, 0.125, 0.125], ["Ti", "8b", 0.125, 0.125, 0.625], ["S", "32h", 0.0891, 0.2786, 0.929]], "relaxed_in": "r²SCAN+rVV10", "starting_structure": "a guess, made by putting other elements into another crystal's structure, and relaxing or resizing it with learned potentials"}, "values": {"filled_shells": {"Cs 5p": {"electrons_per_atom": 6.0, "centre_eV": -7.47, "lower_mark_eV": -7.7, "upper_mark_eV": -7.2}, "Hg 5d": {"electrons_per_atom": 9.9, "centre_eV": -6.25, "lower_mark_eV": -6.7, "upper_mark_eV": -5.1}, "Ti 3d": {"electrons_per_atom": 2.7, "centre_eV": null, "lower_mark_eV": null, "upper_mark_eV": -1.3}, "S 3p": {"electrons_per_atom": 4.9, "centre_eV": -1.46, "lower_mark_eV": -3.5, "upper_mark_eV": -0.3}}, "shares_within_0.3_eV_of_the_valence_band_top_percent": {"S 3p": 93, "Hg 5d": 4, "Ti 3d": 1, "the rest": 3}, "shares_within_0.3_eV_of_the_conduction_band_bottom_percent": {"Ti 3d": 71, "S 3p": 16, "Hg 5d": 1, "the rest": 11}, "shares_of_the_highest_filled_state_percent": {"S 3p": 92, "Hg 5d": 6, "Ti 3d": 1, "the rest": 2}, "shares_of_the_lowest_empty_state_percent": {"Ti 3d": 38, "S 3p": 5, "Hg 5d": 1, "the rest": 56}}, "ground_state": {"method": "r²SCAN+rVV10", "program": "our DFT code", "energy_above_hull_meV_per_atom": 11, "magnetic_order": "none"}, "notes_on_the_results": {"notes": ["Part of Ti 3d lies far down, among the s bands, which pull its lower mark down to −6.8 eV, and can pull its centre too, which comes out at −1.81 eV, so neither is given as a value.", "The highest energy at which Cs 5p holds most of the states is −7.25 eV, and the next band begins 0.60 eV above that."]}, "run_times": {"this_property": ["Our DFT code, r²SCAN+rVV10 single point with density of states (16 atoms, 5×5×5 k-mesh, 11×11×11 k-mesh for the density of states): 54 s on 16 vCPUs (AMD EPYC)."]}}